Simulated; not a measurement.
{"formula": "V5Ge2Si", "space_group": "I4/mcm", "property": "magnetic ground state among collinear orders", "method": {"name": "r²SCAN", "program": "dft", "known_error": "On metals of V to Ni other than oxides and halides in our tests, it told rightly whether a magnet has a net moment or is an antiferromagnet in 82 of 96, made strong magnets' net moments 14% too large on average, and gave moments to 13 of 22 that have no magnetic order."}, "notes": ["The moments are spins alone, and a site's is that within a sphere whose radius is about 0.4 of its atom's shortest bond.", "A label such as V2 counts that element's sites, in the structure's order."], "caution": "Some of these results are doubtful; see the notes after them.", "values": {"magnetic_order": "antiferromagnetic", "kind_of_order_is_decided_in_this_method": true, "net_moment_μB_per_formula_unit": 0.0, "site_moments_μB": {"V2": [0.77, -0.77]}, "list_of_orders": [{"order": "the ground state's order (spins opposed in all of the V2–V2 pairs at 2.75 Å)", "energy_meV_per_magnetic_atom": -4.7}, {"order": "no moments", "energy_meV_per_magnetic_atom": 0}]}, "structure": {"cell": {"a": 9.516, "c": 4.745}, "sites": [["V", "4b", 0, 0.5, 0.25], ["V", "16k", 0.0744, 0.2219, 0], ["Ge", "8h", 0.1657, 0.6657, 0], ["Si", "4a", 0, 0, 0.25]], "relaxed_in": "r²SCAN", "starting_structure": "a guess, made by putting other elements into another crystal's structure, and relaxing or resizing it with learned potentials"}, "ground_state": {"method": "r²SCAN", "program": "dft", "energy_above_hull_meV_per_atom": 0}, "notes_on_the_results": {"notes": ["By their coarse meshes of k-points, the list's energies can be several meV off.", "Spins are opposed in all of the V2–V2 pairs at 2.74 Å and in all at 2.76 Å. DFT often gives a metal weak moments that the real one lacks, so this one's may not be real.", "This is the lowest state found from eight collinear starts. The list's distances and energies, per magnetic atom, are from rougher runs with fewer k-points, on the structure relaxed from parallel spins. With the two compared states relaxed and with the full k-points, this state lies 6.4 meV per magnetic atom below the state without moments. The atoms that count as magnetic here are 4/5 of the V."]}}